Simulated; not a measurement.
{"formula": "Zr3Ti2Ni3", "space_group": "P6_3/mcm", "property": "orbital make-up of the electronic states", "method": {"name": "r²SCAN, with Löwdin's projections of the states", "program": "our DFT code", "known_error": "In our tests on 61 crystals, our DFT code and VASP agreed within 0.05 eV on a centre and 1 point on a share nine times in ten, but another choice of orbitals often changes a share by 10 to 60% of itself, and typically moves a centre by 0.1 eV, or by 0.3 for an early metal's d and 0.7 for a metal's p."}, "notes": ["Our DFT code projects the states on free atoms' orbitals, made orthogonal by Löwdin's method, and our own script averages over energy, so counts and shares are approximate.", "A shell's centre is the mean energy of the middle 80% of its filled states, over all its element's atoms, and its marks are the means around their 10% and 90% points. Its count includes its share of the bonds, so a formally empty shell has one too.", "Energies are from the Fermi level, and states are counted down to −12 eV, or −17 for Zr 4d and Ti 3d. A shell may have gaps between its marks, so its centre is a mean and needn't be a level. Weight in a distant band can pull a mark far out, and the centre too.", "Densities of states are of both spins, and are converged to about 5%, except beside narrow peaks and in dips. Those at the Fermi level are averaged over about 0.1 eV, so beside a steep edge they take in its tail.", "The rest of the states lies in shells that aren't named, such as most elements' outer s, or in no orbital, as between the atoms. Most metals' empty p shells aren't projected on, so their neighbours' counts and shares take in part of that weight."], "caution": "The crystal's structure or ground state is in some doubt; see the notes after the results.", "values": {"filled_shells": {"Zr 4d": {"electrons_per_atom": 3.1, "centre_eV": -1.86, "lower_mark_eV": -3.7, "upper_mark_eV": -0.3}, "Ti 3d": {"electrons_per_atom": 3.0, "centre_eV": -1.6, "lower_mark_eV": -3.6, "upper_mark_eV": -0.3}, "Ni 3d": {"electrons_per_atom": 8.7, "centre_eV": -2.42, "lower_mark_eV": -3.3, "upper_mark_eV": -1.4}}, "states_at_the_fermi_level_per_eV_per_atom": 1.02, "mean_states_per_eV_per_atom_in_ranges_from_the_fermi_level": {"−1.5 to 0 eV": 1.04, "−0.3 to 0 eV": 0.98, "0 to 0.3 eV": 0.95, "0 to 1.5 eV": 1.08}, "shares_at_the_fermi_level_percent": {"Zr 4d": 37, "Ti 3d": 27, "Ni 3d": 17, "the rest": 19}, "states_at_the_fermi_level_per_eV_per_atom_of_its_element": {"Zr 4d": 0.99, "Ti 3d": 1.1, "Ni 3d": 0.47}}, "structure": {"cell": {"a": 7.861, "c": 4.949}, "sites": [["Zr", "6g", 0.2565, 0, 0.25], ["Ti", "4d", "1/3", "2/3", 0], ["Ni", "6g", 0.5889, 0, 0.25]], "relaxed_in": "r²SCAN", "starting_structure": "a guess, made by putting other elements into another crystal's structure, and relaxing or resizing it with learned potentials"}, "ground_state": {"method": "r²SCAN", "program": "our DFT code", "energy_above_hull_meV_per_atom": 24, "magnetic_order": "antiferromagnetic"}, "notes_on_the_results": {"notes": ["Within 1.5 eV of the Fermi level the density of states, per eV and atom and averaged over about 0.1 eV, is highest (1.63) at +0.35 eV. Within 1.5 eV of the Fermi level it is lowest (0.76) at +0.10 eV.", "The remaining notes are on the crystal's structure and ground state.", "DFT often gives a metal weak moments that the real one lacks, so this one's may not be real."]}, "run_times": {"this_property": ["Our DFT code, r²SCAN single point with density of states (32 atoms, 100 k-points, 700-point k-mesh for the density of states, spin-polarised): 5.7 min on 16 vCPUs (AMD EPYC)."]}}